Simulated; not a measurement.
{"subject": "Diffusion of W along the Σ11 (113)[1-10] symmetric tilt boundary of Mo (bcc)", "series": ["Solutes and the host's own atoms diffusing along the Σ11 (113)[1-10] symmetric tilt boundary of Mo (bcc), in which the moving element changes", "Diffusion of W along grain boundaries of Mo (bcc), in which the boundary changes", "Diffusion of W along the Σ11 (113)[1-10] symmetric tilt boundary of metals, in which the host changes"], "method": "Plane-wave PAW r²SCAN, at a cutoff of 450 eV, with no spin–orbit coupling, zero-point energy, tunnelling or entropy. The periodic cell has 168 sites and one defect, 10.0 Å from its images. Its size is fixed, as are the atoms at its second boundary, 13.6 Å away. The perfect crystal's cell has 128 sites, and meshes that are about as dense. A learned potential proposed the defect's forms and the hops between them, some of several atoms at once, within about 4.5 Å of the boundary. An optimiser of ours then relaxed on r²SCAN's forces the forms that might be lowest, and the forms and saddles of the lowest routes, aiming at 0.03 eV/Å, on 4 k-points and with a Gaussian smearing of 0.25 eV. Those runs had no spin. It passed by those of the host's hops that the potential, corrected by the case's DFT results, put about 0.3 eV or more under their route's top. Hops in which atoms pass from site to site in a ring round the cell were left out. Each relaxed hop was traced from end to end, in steps that move no atom by more than about 1 Å, so a short one may have no points but its ends and its top. No frequencies were calculated. Each energy is a single point on 22 k-points, with a search for lower electronic states, extrapolated from a smearing of 0.15 eV. There the program solves a few k-points and interpolates to the rest, and the search's trials take a coarser mesh. The other methods are such single points on r²SCAN's deciding structures, on 22 k-points, scaled to their own volume of Mo: PBEsol (330 eV, lengths × 0.9932) and RPBE (330 eV, lengths × 1.008). Lengths, charges and moments are r²SCAN's. A route is a chain of hops that carries W on without end, at least partly along the named direction, and its migration barrier is its highest point over that defect's lowest form. A guest and its vacancy or extra atom travel together, within about half the cell's width, so routes on which they part are left out. Each activation energy counts from the lowest state in its own cell, so where the boundary binds the mover it can have a higher one than the crystal and still carry more. An activation energy adds the cost of forming that defect from the lowest state of W in the same cell, with the host's atoms taken from or given to the perfect crystal.", "known_errors": "In random cases without a gap, a second search, twice as hard and on another potential, changed the easiest direction's value by 0.03 eV on average (2% of the mean value), and by over 0.1 eV in 4 of 32, and the other direction's by 0.02 eV on average (1% of the mean value), and by over 0.1 eV in 3 of 32. In tests, mostly of metals' grain boundaries, a new search in a cell of about twice the area changed the easiest direction's value by 0.15 eV on average (8% of the mean value), and by over 0.1 eV in 7 of 12, and the other direction's by 0.13 eV on average (6% of the mean value), and by over 0.1 eV in 3 of 11. One ordered boundary or interface at 0 K isn't a real one, which is more disordered and has many routes.", "lab_check": "This sort missed its lab check, of activation energies in metals. Differences between guests in one metal were off by 0.41 eV, or 148% of their measured size. Differences between metals' self-diffusion were off by 0.50 eV, or 54% of their measured size. Most guests' measurements are of the triple product, which includes segregation, and were compared with the route's top over the guest in the perfect crystal. The median of three of our higher-energy boundaries stood for a polycrystal. Each was taken in its easiest direction, though a real polycrystal needs the harder ones too.", "clean_boundary": {"method": "r²SCAN", "crystal": "bcc", "sigma": 11, "disorientation_deg": 50.48, "energy_J_m2": 2.032, "excess_volume_A": 0.28, "work_of_separation_J_m2": 4.6, "roomiest_hole_radius_A": 2.22, "roomiest_hole_radius_in_the_bulk_A": 1.76, "repeat_in_coincidence_cells": 1, "found_by": "A search of 5,109 trials on interatomic potentials, ranked by the learned PET-MAD, varied the grains' slide, the boundary's number of atoms and its repeat, at the crystal's composition. r²SCAN relaxed the lowest candidates, and this is the lowest of those that ended soundly, or the simplest that ties with it."}, "in_the_perfect_crystal": [{"defect": "W on a site", "searched": {"PET-MAD": {"starts": 5, "forms": 1}, "r²SCAN": {"forms": 1}}, "forms": [{"form": "A", "W": {"neighbours_A": {"Mo": [2.73, 2.73, 2.73, 2.73, 2.73, 2.73, 2.73, 2.73, 3.15, 3.15, 3.15, 3.15, 3.15, 3.15]}, "next_atom_beyond_those_A": 4.46, "Voronoi_volume_A3": 15.7, "from_the_nearest_Mo_site_A": 0.0, "Bader_charge_e": -0.18}, "over_the_lowest_form_eV": {"r²SCAN": 0.0}}], "lowest_form_over_the_lowest_state_of_W_here_eV": {"r²SCAN": 0.0, "PBEsol": 0.0, "RPBE": 0.0}}, {"defect": "W in place of Mo, with one Mo vacancy", "searched": {"PET-MAD": {"starts": 25, "forms": 6, "paths": 16}, "r²SCAN": {"forms": 6, "paths": 1}}, "forms": [{"form": "A", "W": {"neighbours_A": {"Mo": [2.71, 2.71, 2.71, 2.71, 2.75, 2.75, 2.75, 2.75, 3.14, 3.14, 3.14, 3.14, 3.18]}, "next_atom_beyond_those_A": 4.41, "Voronoi_volume_A3": 15.9, "from_the_nearest_Mo_site_A": 0.03, "Bader_charge_e": -0.25}, "emptiest_Mo_site_before_it_was_emptied": {"neighbours_A": {"Mo": [2.73, 2.73, 2.73, 2.73, 2.73, 2.73, 2.73, 2.73, 3.15, 3.15, 3.15, 3.15, 3.15, 3.15]}, "next_atom_beyond_those_A": 4.46, "Voronoi_volume_A3": 15.6}, "nearest_atom_to_that_site_now_A": 2.71, "W_to_that_A": 3.12, "over_the_lowest_form_eV": {"r²SCAN": 0.0}}, {"form": "B", "W": {"neighbours_A": {"Mo": [2.7, 2.71, 2.71, 2.73, 2.73, 2.73, 2.73, 3.12, 3.13, 3.13, 3.16, 3.16, 3.16]}, "next_atom_beyond_those_A": 4.43, "Voronoi_volume_A3": 17.1, "from_the_nearest_Mo_site_A": 0.02, "Bader_charge_e": -0.12}, "emptiest_Mo_site_before_it_was_emptied": {"neighbours_A": {"Mo": [2.73, 2.73, 2.73, 2.73, 2.73, 2.73, 2.73, 2.73, 3.15, 3.15, 3.15, 3.15, 3.15, 3.15]}, "next_atom_beyond_those_A": 4.46, "Voronoi_volume_A3": 15.6}, "nearest_atom_to_that_site_now_A": 2.7, "W_to_that_A": 2.71, "over_the_lowest_form_eV": {"r²SCAN": 0.05}}], "lowest_form_over_the_lowest_state_of_W_here_eV": {"r²SCAN": 3.06, "PBEsol": 2.97, "RPBE": 2.76}, "main_hops": [{"hop": 1, "between_forms": ["B", "B"], "atoms_that_move_A": [["W", 2.69]], "W_at_the_top": {"neighbours_A": {"Mo": [2.67, 2.67, 2.67, 2.67, 2.67, 2.67]}, "next_atom_beyond_those_A": 3.37, "Voronoi_volume_A3": 19.4, "Bader_charge_e": -0.01}, "top_over_its_two_ends_eV": {"r²SCAN": [1.6, 1.6]}, "top_over_the_lowest_form_eV": {"r²SCAN": 1.65}}], "lowest_route_in_any_direction": {"hops_in_a_repeat": 5, "repeat_A": 2.74, "highest_hop": 1, "migration_barrier_eV": {"r²SCAN": 1.65, "PBEsol": 1.5, "RPBE": 1.45}}}, {"defect": "W as an interstitial, or on a site beside an interstitial Mo atom", "not_calculated": "The learned potential put this defect's forms, and any routes that it found, over 1 eV above another's."}], "at_the_boundary": [{"defect": "W on a site", "searched": {"PET-MAD": {"starts": 34, "forms": 18}, "r²SCAN": {"forms": 15}}, "forms": [{"form": "A", "W": {"height_A": 4.15, "neighbours_A": {"Mo": [2.68, 2.71, 2.71, 2.71, 2.71, 2.72, 2.78, 2.81, 3.01, 3.11, 3.16, 3.16, 3.16, 3.16]}, "next_atom_beyond_those_A": 4.35, "Voronoi_volume_A3": 15.6, "from_the_nearest_Mo_site_A": 0.01, "Bader_charge_e": -0.14}, "over_the_lowest_form_eV": {"r²SCAN": 0.0}}, {"form": "B", "W": {"height_A": 1.67, "neighbours_A": {"Mo": [2.67, 2.72, 2.72, 2.72, 2.74, 2.75, 2.82, 2.92, 3.18, 3.18, 3.19, 3.21, 3.21]}, "next_atom_beyond_those_A": 3.84, "Voronoi_volume_A3": 16.6, "from_the_nearest_Mo_site_A": 0.02, "Bader_charge_e": -0.19}, "over_the_lowest_form_eV": {"r²SCAN": 0.06}}], "lowest_form_over_the_lowest_state_of_W_here_eV": {"r²SCAN": 0.0, "PBEsol": 0.0, "RPBE": 0.0}}, {"defect": "W in place of Mo, with one Mo vacancy", "not_calculated": "The learned potential put this defect's forms, and any routes that it found, over 1 eV above another's."}, {"defect": "W as an interstitial, or on a site beside an interstitial Mo atom", "searched": {"PET-MAD": {"starts": 251, "forms": 136, "paths": 1756}, "r²SCAN": {"forms": 64, "paths": 18, "further_tops_looked_at": 49}}, "forms": [{"form": "A", "W": {"height_A": 3.16, "neighbours_A": {"Mo": [2.69, 2.7, 2.72, 2.72, 2.73, 2.77, 2.78, 2.87, 3.09, 3.09, 3.14, 3.16, 3.17, 3.18]}, "next_atom_beyond_those_A": 4.26, "Voronoi_volume_A3": 15.8, "from_the_nearest_Mo_site_A": 0.07, "Bader_charge_e": -0.16}, "Mo_atom_farthest_off_a_site": {"height_A": 1.12, "neighbours_A": {"Mo": [2.44, 2.49, 2.6, 2.61, 2.61, 2.68, 2.69, 2.9, 3.06]}, "next_atom_beyond_those_A": 3.27, "Voronoi_volume_A3": 14.9, "from_the_nearest_Mo_site_A": 1.33}, "W_to_that_A": 6.68, "host_atoms_well_off_their_sites": 3, "over_the_lowest_form_eV": {"r²SCAN": 0.0}}, {"form": "B", "W": {"height_A": 0.29, "neighbours_A": {"Mo": [2.67, 2.68, 2.7, 2.73, 2.74, 2.84, 2.86, 2.99, 2.99, 3.15, 3.17, 3.2, 3.23, 3.27]}, "next_atom_beyond_those_A": 4.3, "Voronoi_volume_A3": 16.3, "from_the_nearest_Mo_site_A": 0.11, "Bader_charge_e": -0.15}, "Mo_atom_farthest_off_a_site": {"height_A": 1.11, "neighbours_A": {"Mo": [2.44, 2.49, 2.61, 2.61, 2.61, 2.68, 2.69, 2.91, 3.04]}, "next_atom_beyond_those_A": 3.28, "Voronoi_volume_A3": 14.9, "from_the_nearest_Mo_site_A": 1.36}, "W_to_that_A": 4.3, "host_atoms_well_off_their_sites": 3, "over_the_lowest_form_eV": {"r²SCAN": 0.01}}, {"form": "C", "W": {"height_A": 2.41, "neighbours_A": {"Mo": [2.66, 2.69, 2.69, 2.72, 2.72, 2.73, 2.83, 2.89, 3.0, 3.1, 3.16, 3.19, 3.22, 3.26]}, "next_atom_beyond_those_A": 4.28, "Voronoi_volume_A3": 15.8, "from_the_nearest_Mo_site_A": 0.05, "Bader_charge_e": -0.15}, "Mo_atom_farthest_off_a_site": {"height_A": 0.41, "neighbours_A": {"Mo": [2.45, 2.53, 2.56, 2.7, 2.71, 2.87, 3.0, 3.0, 3.03, 3.04, 3.11]}, "next_atom_beyond_those_A": 3.87, "Voronoi_volume_A3": 15.8, "from_the_nearest_Mo_site_A": 1.33}, "W_to_that_A": 4.28, "host_atoms_well_off_their_sites": 3, "over_the_lowest_form_eV": {"r²SCAN": 0.03}}, {"form": "D", "W": {"height_A": 1.0, "neighbours_A": {"Mo": [2.59, 2.62, 2.68, 2.69, 2.74, 2.74, 2.78, 2.83]}, "next_atom_beyond_those_A": 3.13, "Voronoi_volume_A3": 15.9, "from_the_nearest_Mo_site_A": 1.27, "Bader_charge_e": -0.19}, "Mo_atom_farthest_off_a_site": {"height_A": 1.12, "neighbours_A": {"Mo": [2.44, 2.49, 2.61, 2.61, 2.68, 2.69, 2.91, 3.04], "W": [2.62]}, "next_atom_beyond_those_A": 3.28, "Voronoi_volume_A3": 15.0, "from_the_nearest_Mo_site_A": 1.35}, "W_to_that_A": 2.62, "host_atoms_well_off_their_sites": 2, "over_the_lowest_form_eV": {"r²SCAN": 0.13}}, {"form": "E", "W": {"height_A": 0.42, "neighbours_A": {"Mo": [2.48, 2.54, 2.58, 2.7, 2.7, 2.88, 3.0, 3.0, 3.0, 3.0, 3.11]}, "next_atom_beyond_those_A": 3.87, "Voronoi_volume_A3": 15.8, "from_the_nearest_Mo_site_A": 1.32, "Bader_charge_e": -0.29}, "Mo_atom_farthest_off_a_site": {"height_A": 1.11, "neighbours_A": {"Mo": [2.44, 2.48, 2.61, 2.61, 2.61, 2.69, 2.69, 2.9, 3.03]}, "next_atom_beyond_those_A": 3.29, "Voronoi_volume_A3": 14.9, "from_the_nearest_Mo_site_A": 1.36}, "W_to_that_A": 5.17, "host_atoms_well_off_their_sites": 2, "over_the_lowest_form_eV": {"r²SCAN": 0.13}}, {"form": "F", "W": {"height_A": 1.38, "neighbours_A": {"Mo": [2.63, 2.69, 2.7, 2.74, 2.75, 2.78, 2.78, 2.88, 3.11, 3.12, 3.17, 3.18, 3.19]}, "next_atom_beyond_those_A": 3.95, "Voronoi_volume_A3": 16.1, "from_the_nearest_Mo_site_A": 0.16, "Bader_charge_e": -0.21}, "Mo_atom_farthest_off_a_site": {"height_A": 0.18, "neighbours_A": {"Mo": [2.43, 2.54, 2.55, 2.62, 2.67, 2.69, 2.78]}, "next_atom_beyond_those_A": 3.07, "Voronoi_volume_A3": 15.9, "from_the_nearest_Mo_site_A": 1.32}, "W_to_that_A": 4.23, "host_atoms_well_off_their_sites": 2, "over_the_lowest_form_eV": {"r²SCAN": 0.38}}, {"form": "G", "W": {"height_A": 0.99, "neighbours_A": {"Mo": [2.34, 2.55, 2.61, 2.61, 2.64, 2.73, 2.86, 2.87]}, "next_atom_beyond_those_A": 3.18, "Voronoi_volume_A3": 15.2, "from_the_nearest_Mo_site_A": 1.47, "Bader_charge_e": -0.18}, "host_atoms_well_off_their_sites": 1, "over_the_lowest_form_eV": {"r²SCAN": 0.61}}, {"form": "H", "W": {"height_A": 0.0, "neighbours_A": {"Mo": [2.4, 2.46, 2.52, 2.59, 2.6, 2.68, 2.69, 3.04, 3.04]}, "next_atom_beyond_those_A": 3.6, "Voronoi_volume_A3": 14.8, "from_the_nearest_Mo_site_A": 1.85, "Bader_charge_e": -0.37}, "over_the_lowest_form_eV": {"r²SCAN": 1.18}}], "lowest_form_over_the_lowest_state_of_W_here_eV": {"r²SCAN": 1.15, "PBEsol": 1.19, "RPBE": 1.11}, "main_hops": [{"hop": 1, "between_forms": ["G", "H"], "atoms_that_move_A": [["W", 2.61]], "W_at_the_top": {"height_A": 0.0, "neighbours_A": {"Mo": [2.4, 2.46, 2.52, 2.59, 2.6, 2.68, 2.69, 3.04, 3.04]}, "next_atom_beyond_those_A": 3.6, "Voronoi_volume_A3": 14.8, "Bader_charge_e": -0.37}, "top": "Its higher end, as no barrier was found between the two.", "top_over_its_two_ends_eV": {"r²SCAN": [0.58, 0.0]}, "top_over_the_lowest_form_eV": {"r²SCAN": 1.18}}, {"hop": 2, "between_forms": ["F", "D"], "atoms_that_move_A": [["W", 1.45], ["Mo", 1.39], ["Mo", 1.33], ["Mo", 1.26]], "W_at_the_top": {"height_A": 1.3, "neighbours_A": {"Mo": [2.41, 2.49, 2.64, 2.76, 2.76, 2.85, 2.85, 2.91, 2.91]}, "next_atom_beyond_those_A": 3.2, "Voronoi_volume_A3": 15.7, "Bader_charge_e": -0.26}, "top_over_its_two_ends_eV": {"r²SCAN": [0.99, 1.24]}, "top_over_the_lowest_form_eV": {"r²SCAN": 1.37}}, {"hop": 3, "between_forms": ["H", "E"], "atoms_that_move_A": [["Mo", 1.31], ["Mo", 1.22]], "Mo_at_the_top": {"height_A": 1.32, "neighbours_A": {"W": [2.4], "Mo": [2.45, 2.62, 2.77, 2.77, 2.85, 2.85, 2.89, 2.9]}, "next_atom_beyond_those_A": 3.23, "Voronoi_volume_A3": 15.6, "Bader_charge_e": -0.14}, "top_over_its_two_ends_eV": {"r²SCAN": [0.25, 1.3]}, "top_over_the_lowest_form_eV": {"r²SCAN": 1.43}}], "lowest_route_along_[1-10]": {"hops_in_a_repeat": 2, "repeat_A": {"[1-10]": 4.46, "[33-2]": 0.0}, "highest_hop": 1, "migration_barrier_eV": {"r²SCAN": 1.18, "PBEsol": 1.18, "RPBE": 1.1}}, "lowest_route_along_[33-2]": {"hops_in_a_repeat": 13, "repeat_A": {"[1-10]": 2.23, "[33-2]": 7.39}, "highest_hop": 3, "migration_barrier_eV": {"r²SCAN": 1.43, "PBEsol": 1.39, "RPBE": 1.33}}}], "result": {"in the perfect crystal": {"carried_in_r²SCAN_by": "W in place of Mo, with one Mo vacancy", "activation_energy_eV": {"r²SCAN": 4.71, "PBEsol": 4.47, "RPBE": 4.21}}, "along [1-10]": {"carried_in_r²SCAN_by": "W as an interstitial, or on a site beside an interstitial Mo atom", "activation_energy_eV": {"r²SCAN": 2.34, "PBEsol": 2.36, "RPBE": 2.21}}, "along [33-2]": {"carried_in_r²SCAN_by": "W as an interstitial, or on a site beside an interstitial Mo atom", "activation_energy_eV": {"r²SCAN": 2.58, "PBEsol": 2.58, "RPBE": 2.44}}, "segregation_energy_eV_negative_if_bound": {"r²SCAN": 0.01, "PBEsol": 0.01, "RPBE": 0.01}, "easiest_top_over_the_lowest_state_in_the_perfect_crystal_eV": {"r²SCAN": 2.35, "PBEsol": 2.38, "RPBE": 2.22}, "easiest_direction_less_the_perfect_crystal_eV": {"r²SCAN": -2.38, "PBEsol": -2.11, "RPBE": -2.0}, "agreement": "The methods agree on the sign. In r²SCAN, PBEsol and RPBE the activation energy is lower along the boundary. They span 0.38 eV, or 16% of the largest.", "with_the_segregation_energy_counted": {"about": "That difference plus the segregation energy is the change in the activation energy of the flux of W, while it's dilute and in equilibrium with the perfect crystal. A strongly bound one soon fills its sites, and then gains less.", "easiest_direction_less_the_perfect_crystal_eV": {"r²SCAN": -2.36, "PBEsol": -2.09, "RPBE": -1.99}, "agreement": "The methods agree on the sign. In r²SCAN, PBEsol and RPBE that flux has a lower activation energy along the boundary. They span 0.37 eV, or 16% of the largest."}, "log10_rates": {"about": "The common logarithm of (kT/h) exp(−E/kT), per second, with that activation energy as E. The prefactor is assumed, and entropies and correlation are left out, so it may be off by a few powers of ten.", "at_100_C": {"easiest direction": {"r²SCAN": -18.7, "PBEsol": -19.0, "RPBE": -17.0, "spread": 2.0}, "perfect crystal": {"r²SCAN": -50.7, "PBEsol": -47.5, "RPBE": -44.0, "spread": 6.7}}, "at_400_C": {"easiest direction": {"r²SCAN": -4.4, "PBEsol": -4.5, "RPBE": -3.4, "spread": 1.1}, "perfect crystal": {"r²SCAN": -22.1, "PBEsol": -20.3, "RPBE": -18.4, "spread": 3.7}}}}, "structures": {"of": "W as an interstitial, or on a site beside an interstitial Mo atom, at the boundary, relaxed in r²SCAN", "cell_A": [[6.6838, 7.3892, 0.0], [-6.6838, 7.3892, 0.0], [0.0, 0.0, 27.1508]], "boundary_at_z_A": 13.58, "symbols": "Mo Mo Mo Mo Mo Mo Mo Mo Mo Mo Mo Mo Mo Mo Mo Mo Mo Mo Mo Mo Mo Mo Mo Mo Mo Mo Mo Mo Mo Mo Mo Mo Mo Mo Mo Mo Mo Mo Mo Mo Mo Mo Mo Mo Mo Mo Mo Mo Mo Mo Mo Mo Mo Mo Mo Mo Mo Mo Mo Mo Mo Mo Mo Mo Mo Mo Mo Mo Mo Mo Mo Mo Mo Mo Mo Mo Mo Mo Mo Mo Mo Mo Mo Mo Mo Mo Mo Mo Mo Mo Mo Mo Mo Mo Mo Mo Mo Mo Mo Mo Mo Mo Mo Mo Mo Mo Mo Mo Mo Mo Mo Mo Mo Mo Mo Mo Mo Mo Mo Mo Mo Mo Mo Mo Mo Mo Mo Mo Mo Mo Mo Mo Mo Mo Mo Mo Mo Mo Mo Mo Mo Mo Mo Mo Mo Mo Mo Mo Mo Mo Mo Mo Mo Mo Mo Mo Mo Mo Mo Mo Mo Mo Mo Mo Mo Mo Mo Mo W", "lowest_form_A": [[-1.11, 7.18, 0.16], [-1.11, 4.39, 0.2], [3.34, 1.75, 0.41], [1.11, 6.43, 1.46], [1.11, 3.72, 1.67], [1.11, 1.04, 25.18], [1.11, 3.63, 25.9], [1.11, 6.36, 26.04], [-3.34, 14.56, 0.16], [-3.34, 11.78, 0.2], [1.11, 9.14, 0.41], [-1.11, 13.82, 1.46], [-1.11, 11.11, 1.67], [-1.11, 8.43, 25.18], [-1.11, 11.02, 25.9], [-1.11, 13.75, 26.04], [1.11, 14.56, 0.16], [1.11, 11.78, 0.2], [5.57, 9.14, 0.41], [3.34, 13.82, 1.46], [3.34, 11.11, 1.67], [3.34, 8.43, 25.18], [3.34, 11.02, 25.9], [3.34, 13.75, 26.04], [1.12, 1.14, 2.27], [-1.12, 5.72, 2.74], [3.34, 3.08, 3.08], [3.34, 0.42, 3.64], [1.11, 5.06, 4.13], [1.11, 2.42, 4.55], [-1.12, 7.11, 5.06], [-1.12, 4.42, 5.53], [3.34, 1.76, 5.97], [1.11, 6.45, 6.46], [1.11, 3.76, 6.95], [1.12, 1.09, 7.41], [-1.12, 5.75, 7.9], [3.34, 3.13, 8.37], [3.34, 0.47, 8.78], [1.09, 5.09, 9.33], [-1.12, 7.13, 10.18], [-1.25, 4.38, 11.0], [3.34, 1.86, 11.16], [0.93, 6.31, 11.57], [1.09, 3.76, 12.33], [1.13, 1.07, 12.44], [3.35, 0.23, 13.71], [3.34, 2.94, 13.82], [-0.99, 5.66, 14.17], [1.11, 0.95, 15.04], [1.12, 3.63, 15.32], [1.12, 6.28, 15.86], [3.34, 1.62, 16.36], [-1.09, 4.31, 16.74], [-1.11, 6.98, 17.27], [1.12, 2.31, 17.76], [1.12, 4.97, 18.2], [3.34, 0.28, 18.69], [3.34, 2.96, 19.16], [-1.11, 5.64, 19.61], [1.11, 0.94, 20.1], [1.12, 3.64, 20.58], [1.12, 6.32, 21.06], [3.34, 1.64, 21.53], [-1.11, 4.3, 22.0], [-1.11, 6.98, 22.45], [1.11, 2.31, 22.96], [1.11, 4.93, 23.4], [3.34, 0.31, 23.84], [3.34, 2.98, 24.48], [-1.11, 5.62, 24.78], [-1.11, 8.52, 2.27], [-3.34, 13.11, 2.74], [1.11, 10.47, 3.08], [1.12, 7.8, 3.64], [-1.11, 12.45, 4.13], [-1.11, 9.81, 4.55], [-3.34, 14.5, 5.04], [-3.34, 11.81, 5.52], [1.11, 9.15, 5.98], [-1.1, 13.84, 6.46], [-1.1, 11.15, 6.95], [-1.12, 8.48, 7.41], [-3.34, 13.14, 7.86], [1.12, 10.48, 8.38], [1.09, 7.8, 8.79], [-1.09, 12.48, 9.33], [-1.09, 9.88, 9.8], [-3.34, 14.5, 10.02], [-3.34, 11.86, 10.87], [1.13, 9.12, 11.16], [-0.93, 13.7, 11.56], [-1.08, 11.15, 12.33], [-1.13, 8.47, 12.45], [1.14, 7.73, 13.7], [1.04, 10.41, 13.87], [-3.34, 12.92, 14.4], [-1.1, 8.34, 15.04], [-1.12, 11.02, 15.32], [-1.12, 13.67, 15.86], [1.12, 9.03, 16.38], [-3.34, 11.66, 16.75], [-3.34, 14.36, 17.28], [-1.11, 9.7, 17.76], [-1.12, 12.36, 18.2], [1.12, 7.66, 18.69], [1.11, 10.36, 19.17], [-3.34, 13.03, 19.62], [-1.11, 8.33, 20.1], [-1.12, 11.03, 20.58], [-1.12, 13.71, 21.06], [1.11, 9.03, 21.54], [-3.34, 11.69, 21.99], [-3.34, 14.37, 22.45], [-1.11, 9.7, 22.96], [-1.11, 12.32, 23.4], [1.11, 7.7, 23.84], [1.11, 10.36, 24.48], [-3.34, 13.01, 24.78], [3.34, 8.53, 2.27], [1.12, 13.12, 2.74], [5.57, 10.47, 3.08], [5.57, 7.8, 3.64], [3.34, 12.45, 4.13], [3.34, 9.81, 4.55], [1.12, 14.5, 5.06], [1.12, 11.81, 5.53], [5.57, 9.15, 5.98], [3.34, 13.84, 6.46], [3.34, 11.14, 6.94], [3.34, 8.49, 7.38], [1.13, 13.14, 7.9], [5.57, 10.48, 8.38], [5.6, 7.8, 8.79], [3.34, 12.47, 9.31], [3.35, 9.82, 9.75], [1.13, 14.52, 10.18], [1.25, 11.77, 11.0], [3.34, 9.68, 12.58], [3.35, 13.92, 11.43], [3.35, 12.18, 13.15], [3.34, 7.08, 12.46], [5.54, 7.73, 13.7], [5.65, 10.41, 13.87], [1.0, 13.05, 14.2], [3.35, 8.4, 15.04], [3.35, 11.03, 15.4], [3.34, 13.65, 15.9], [5.56, 9.04, 16.38], [1.1, 2.49, 9.8], [1.12, 14.37, 17.27], [3.34, 9.71, 17.77], [3.34, 12.37, 18.21], [5.57, 7.67, 18.69], [5.57, 10.36, 19.17], [1.12, 13.03, 19.61], [3.34, 8.34, 20.1], [3.34, 11.03, 20.58], [3.34, 13.71, 21.06], [5.57, 9.02, 21.54], [1.11, 11.69, 22.0], [1.11, 14.37, 22.45], [3.34, 9.7, 22.95], [3.34, 12.32, 23.4], [5.57, 7.69, 23.84], [5.57, 10.36, 24.48], [1.12, 13.01, 24.78], [-1.13, 1.72, 11.16], [1.1, 11.7, 16.74]], "top_of_the_easiest_route_A": [[-1.11, 7.18, 0.16], [-1.11, 4.39, 0.2], [3.34, 1.75, 0.41], [1.11, 6.43, 1.46], [1.11, 3.72, 1.67], [1.11, 1.04, 25.18], [1.11, 3.63, 25.9], [1.11, 6.36, 26.04], [-3.34, 14.56, 0.16], [-3.34, 11.78, 0.2], [1.11, 9.14, 0.41], [-1.11, 13.82, 1.46], [-1.11, 11.11, 1.67], [-1.11, 8.43, 25.18], [-1.11, 11.02, 25.9], [-1.11, 13.75, 26.04], [1.11, 14.56, 0.16], [1.11, 11.78, 0.2], [5.57, 9.14, 0.41], [3.34, 13.82, 1.46], [3.34, 11.11, 1.67], [3.34, 8.43, 25.18], [3.34, 11.02, 25.9], [3.34, 13.75, 26.04], [1.11, 1.13, 2.27], [-1.11, 5.72, 2.74], [3.34, 3.08, 3.07], [3.34, 0.41, 3.64], [1.11, 5.05, 4.13], [1.11, 2.41, 4.55], [-1.11, 7.1, 5.05], [-1.11, 4.41, 5.52], [3.35, 1.74, 5.97], [1.11, 6.44, 6.45], [1.11, 3.74, 6.92], [1.11, 1.04, 7.39], [-1.11, 5.75, 7.89], [3.35, 3.08, 8.35], [3.36, 0.38, 8.81], [1.11, 5.06, 9.28], [1.11, 2.35, 9.67], [-1.1, 7.1, 10.2], [-1.12, 4.42, 10.82], [3.38, 1.73, 11.13], [1.11, 6.48, 11.45], [1.11, 3.4, 11.9], [1.11, 0.88, 12.43], [3.34, 0.33, 13.72], [3.34, 3.07, 13.78], [-1.32, 5.74, 14.23], [1.11, 0.96, 15.06], [1.11, 3.57, 15.48], [1.11, 6.36, 15.96], [3.35, 1.67, 16.37], [-1.13, 4.32, 16.75], [-1.12, 7.0, 17.28], [1.11, 2.32, 17.8], [1.11, 4.99, 18.22], [3.34, 0.3, 18.69], [3.35, 2.99, 19.17], [-1.12, 5.66, 19.61], [1.11, 0.96, 20.1], [1.11, 3.65, 20.59], [1.11, 6.34, 21.06], [3.34, 1.65, 21.54], [-1.11, 4.31, 22.0], [-1.11, 6.99, 22.45], [1.11, 2.32, 22.96], [1.12, 4.94, 23.4], [3.34, 0.31, 23.84], [3.34, 2.98, 24.48], [-1.12, 5.62, 24.78], [-1.11, 8.52, 2.27], [-3.34, 13.11, 2.74], [1.11, 10.47, 3.07], [1.11, 7.8, 3.64], [-1.11, 12.44, 4.13], [-1.11, 9.8, 4.55], [-3.34, 14.48, 5.05], [-3.34, 11.8, 5.52], [1.11, 9.14, 5.97], [-1.12, 13.82, 6.46], [-1.11, 11.14, 6.94], [-1.11, 8.45, 7.41], [-3.35, 13.13, 7.89], [1.11, 10.49, 8.36], [1.11, 7.82, 8.78], [-1.12, 12.48, 9.35], [-1.11, 9.86, 9.77], [-3.36, 14.49, 10.2], [-3.34, 11.81, 10.82], [1.11, 9.24, 11.15], [-1.15, 13.75, 11.6], [-1.14, 11.19, 12.33], [-1.11, 8.48, 12.45], [1.11, 7.8, 13.73], [1.11, 10.45, 13.8], [-3.14, 13.13, 14.23], [-1.11, 8.41, 15.06], [-1.1, 11.07, 15.3], [-1.1, 13.68, 15.88], [1.11, 9.09, 16.39], [-3.33, 11.71, 16.75], [-3.34, 14.4, 17.28], [-1.11, 9.73, 17.77], [-1.1, 12.38, 18.19], [1.11, 7.69, 18.71], [1.11, 10.38, 19.17], [-3.34, 13.04, 19.61], [-1.11, 8.35, 20.1], [-1.11, 11.04, 20.58], [-1.11, 13.72, 21.06], [1.11, 9.04, 21.54], [-3.34, 11.7, 22.0], [-3.34, 14.38, 22.45], [-1.11, 9.71, 22.96], [-1.11, 12.33, 23.4], [1.11, 7.7, 23.85], [1.11, 10.37, 24.49], [-3.34, 13.01, 24.78], [3.34, 8.52, 2.27], [1.12, 13.11, 2.74], [5.57, 10.47, 3.07], [5.57, 7.8, 3.64], [3.34, 12.44, 4.13], [3.34, 9.8, 4.55], [1.11, 14.48, 5.05], [1.11, 11.8, 5.52], [5.57, 9.13, 5.97], [3.34, 13.82, 6.46], [3.34, 11.14, 6.94], [3.34, 8.45, 7.41], [1.11, 13.13, 7.9], [5.56, 10.46, 8.35], [5.55, 7.78, 8.81], [3.35, 12.48, 9.35], [3.33, 9.86, 9.77], [1.11, 14.45, 10.2], [1.11, 11.83, 10.89], [5.52, 9.12, 11.13], [3.38, 13.75, 11.61], [3.36, 11.19, 12.33], [3.34, 8.47, 12.45], [5.57, 7.72, 13.72], [5.57, 10.45, 13.78], [1.12, 13.07, 14.09], [3.34, 8.41, 15.06], [3.33, 11.07, 15.3], [3.32, 13.68, 15.88], [5.56, 9.06, 16.37], [1.11, 11.72, 16.7], [1.11, 14.38, 17.27], [3.34, 9.73, 17.77], [3.33, 12.38, 18.19], [5.57, 7.69, 18.69], [5.56, 10.38, 19.17], [1.11, 13.04, 19.61], [3.34, 8.35, 20.1], [3.34, 11.04, 20.58], [3.34, 13.72, 21.06], [5.57, 9.04, 21.54], [1.12, 11.7, 22.0], [1.11, 14.38, 22.45], [3.34, 9.71, 22.96], [3.34, 12.33, 23.4], [5.57, 7.7, 23.85], [5.57, 10.37, 24.49], [1.11, 13.01, 24.78], [1.11, 5.13, 13.57]]}, "run_times": ["search for forms and paths on the learned potential PET-MAD, 22 runs (127 to 169 atoms): 4 to 3,818 s each on 8 vCPUs (AMD EPYC, Intel Xeon).", "search for forms and paths on the learned potential PET-MAD, 2 runs (167 to 169 atoms): 4,039 to 6,628 s each on 16 vCPUs (AMD EPYC).", "force constants on the learned potential PET-MAD, from which DFT's optimiser starts, 26 runs (168 to 169 atoms): 44 to 232 s each on 8 vCPUs (AMD EPYC, Intel Xeon).", "r²SCAN relaxations of forms, paths and saddles in the DFT code, 27 runs (168 to 169 atoms): 29 to 212 s each on one H100.", "r²SCAN single point, with a search for lower electronic states, in the DFT code, 17 runs (127 to 169 atoms): 32 to 54 s each on one H100.", "PBEsol stresses of the perfect crystal, for its lattice, in the DFT code (1 atoms): 5 s on 16 vCPUs (AMD EPYC).", "PBEsol single point, with a search for lower electronic states, in the DFT code, 12 runs (127 to 169 atoms): 22 to 31 s each on one H100.", "RPBE stresses of the perfect crystal, for its lattice, in the DFT code (1 atoms): 4 s on 16 vCPUs (AMD EPYC).", "RPBE single point, with a search for lower electronic states, in the DFT code, 12 runs (127 to 169 atoms): 16 to 34 s each on one H100.", "r²SCAN single point, with a search for lower electronic states, in the DFT code (168 atoms): 50 s on one H200.", "r²SCAN relaxations of forms, paths and saddles in the DFT code, 7 runs (127 to 128 atoms): 433 to 1,752 s each on 8 vCPUs (Intel Xeon).", "r²SCAN single point, with a search for lower electronic states, in the DFT code (128 atoms): 265 s on 16 vCPUs (AMD EPYC).", "PBEsol single point, with a search for lower electronic states, in the DFT code (128 atoms): 200 s on 16 vCPUs (AMD EPYC).", "RPBE single point, with a search for lower electronic states, in the DFT code (128 atoms): 136 s on 16 vCPUs (AMD EPYC)."]}